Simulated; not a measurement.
{"formula": "RhP3O9", "space_group": "P-1", "property": "effective masses", "method": {"name": "r²SCAN without spin–orbit coupling or phonons, as the bare bands' conductivity masses, averaged over each edge's carriers at 300 K", "program": "The DFT code and BoltzTraP2 26.3.1"}, "notes": ["A carrier's mass is the harmonic mean over directions.", "The distance to the next band is the least at one k-point, among the states within 0.1 eV of the edge.", "A density-of-states mass gives the effective density of states at 300 K, and can lie under the conductivity mass where a band isn't parabolic.", "Values are capped at 50 mₑ. A heavier mass is only rough, and the interpolation's noise can make it far too light.", "Coordinates of k are in the reciprocal axes of the conventional cell.", "The remaining notes are on the crystal's structure and ground state.", "In our tests on compounds of Rh, Ir, Pd, Pt or Au with oxygen or a halogen, the gap in r²SCAN was typically 30 to 50% narrower than HSE06's, which may itself be too wide."], "caution": "Some of these results are doubtful; see the notes after them.", "values": {"electron_mass_mₑ": 9.3, "electron_masses_by_direction_mₑ": {"at 16° from the normal to the ab plane": 5.8, "at 30° from the normal to the bc plane": 10, "at 12° from [1−10]": 19}, "electron_density_of_states_mass_mₑ": 6.9, "effective_density_of_conduction_states_at_300_K_per_cm3": 4.6e+20, "conduction_bottom_at": "zone-boundary point k = (0, 0.5, −0.5)", "distance_to_the_next_conduction_band_eV": 0.01, "hole_mass_mₑ": 4.9, "hole_masses_by_direction_mₑ": {"along [011]": 1.7, "at 6° from the normal to the bc plane": "over 50", "at 23° from [01−1]": "over 50"}, "hole_density_of_states_mass_mₑ": 13, "effective_density_of_valence_states_at_300_K_per_cm3": 1.1e+21, "valence_top_at": "zone-boundary point k = (0.5, −0.5, 0.5)", "distance_to_the_next_valence_band_eV": 0.04}, "structure": {"cell": {"a": 4.998, "b": 7.057, "c": 10.336, "alpha": 98.31, "beta": 92.12, "gamma": 92.09}, "sites": [["Rh", "1a", 0, 0, 0], ["Rh", "1g", 0, 0.5, 0.5], ["P", "2i", 0.2358, 0.3063, 0.2311], ["P", "2i", 0.4762, 0.047, 0.8203], ["P", "2i", 0.4998, 0.3377, 0.6419], ["O", "2i", 0.0843, 0.2941, 0.352], ["O", "2i", 0.0901, 0.2646, 0.1006], ["O", "2i", 0.186, 0.0776, 0.8435], ["O", "2i", 0.2034, 0.3573, 0.6262], ["O", "2i", 0.3296, 0.8811, 0.068], ["O", "2i", 0.337, 0.6582, 0.4763], ["O", "2i", 0.3807, 0.5115, 0.2372], ["O", "2i", 0.452, 0.8583, 0.3055], ["O", "2i", 0.4858, 0.1716, 0.2333]], "relaxed_in": "r²SCAN", "starting_structure": "a guess, made by putting other elements into another crystal's structure, and relaxing or resizing it with learned potentials"}, "ground_state": {"method": "r²SCAN", "program": "dft", "energy_above_hull_meV_per_atom": 0, "magnetic_order": "none"}, "notes_on_the_results": {"notes": ["Holes, whose edge lies at the zone-boundary point k = (0.5, −0.5, 0.5): 1.69 mₑ along [011], 67 at 6° from the normal to the bc plane and 160 at 23° from [01−1], with a harmonic mean of 4.90. Their density-of-states mass, with all bands and valleys, is 12.7 mₑ. At the edge's own wavevector, the next band lies 0.15 eV lower. Among the states within 0.1 eV of the edge, that vertical distance falls to about 0.04 eV.", "The gap of these bands, 2.44 eV, is well under HSE06's with spin–orbit coupling, 4.10, but HSE06 can overstate the gaps of such compounds, so either may be the nearer."], "on_the_method": {"known_error": "We have no test on bands as narrow as its electrons' and holes', whose masses depend strongly on the functional, and whose real carriers often hop as small polarons."}}, "run_times": {"this_property": ["r²SCAN single point with band energies, 5 runs (26 atoms, 30 k-points): from 18 s (bands at 85 k-points) to 31 s (bands at 320 k-points) on 16 vCPUs (AMD EPYC), summing to 2.2 min.", "BoltzTraP2, band interpolation and Boltzmann transport (26 atoms, 9 bands, 613 irreducible k-points): 11 s on 4 vCPUs (AMD EPYC).", "Together these used 36 vCPU-minutes."]}}